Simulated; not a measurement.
{"material": "Im-3m Ra(100) on P-1 HfZrO₄(001) [baddeleyite (001)]", "family": "metals on semiconductors and insulators", "design": {"substrate": "HfZrO4", "film": "Ra", "fit": 1}, "method": "One abrupt interface between two stoichiometric slabs in vacuum, at 0 K, with the film strained to the substrate. Indices are on the axes of each space group's standard setting. Each crystal was relaxed beforehand in r²SCAN+rVV10 in VASP. The learned potential PET-MAD ranked its faces and endings, and with D3 chose the arrangement, and but for magnetic metals and some other magnets set the film's thinning and inner displacements and each slab's far face, which DFT holds as they are. r²SCAN+rVV10 in our DFT code (PAW, 480 eV, dipole correction) relaxed up to 6 Å on each side of the interface, and the same atoms of each slab alone, for up to three pairs of endings. The values are those of the pair with the highest work of separation less the cost of its two cuts, which is the potential's less what the bare slabs gain in DFT. Band edges are those of the unstrained bulk crystals in HSE06, plus any spin–orbit shift from r²SCAN in VASP, lined up by the atoms' potentials in each slab's middle, and followed to the interface along any field there.", "check_against_measurements": {"summary": "The barriers were compared with published measurements on 249 pairs, whatever face was measured and with a pair's two barriers related by its measured gap, and were 0.45 eV off for electrons and 0.53 for holes (root mean square), with the largest misses on wide gaps. Their differences between two substrates under one metal beat predicting none, though for electrons only narrowly without the gaps of over 5 eV, but those between two metals on one substrate didn't: they were 0.44 eV off against 0.38, though 70% of those measured at 0.2 eV or more had the right sign. The works were compared with those of 62 pairs, mostly from liquid drops on ceramics or glass and then raised by 28% (the median by which the solid metals' calculated surface energies exceed their liquids' measured surface tensions), and were 0.76 J/m² too high on average, most of all on nitrides, SiC and diamond, and their differences were worse than predicting none (1.04 against 0.54 J/m²). The dipole is unchecked. Where two metals' barriers were calculated to differ by 0.65 eV or more, the measured difference was typically a third of that, so a ranking of metals is the calculation's, and may not hold in real contacts. The 25 electron barriers that were calculated at 0.6 eV or less, with 1.5 eV or more for holes, were 0.5 eV too low on average. About a fifth of the library was added after this comparison: most of its magnets, ordered alloys and semimetals, every crystal of over 24 atoms, and those with Pr, Nd or a noble gas. Eleven electron barriers with those metals, seven of them Cr's, were then 0.77 eV off, or 0.43 without Cr on BN, which was 2.2 eV too low. Three more were stopped unfinished.", "properties": {"electron barrier": {"bar": "missed, with an error in a change of substrate of 0.63 eV, against a bar of 0.40 and 1.31 for predicting no change", "least_change_taken_as_resolved": "0.65 eV"}, "hole barrier": {"bar": "missed, with an error in a change of substrate of 0.80 eV, against a bar of 0.40 and 1.71 for predicting no change", "least_change_taken_as_resolved": "0.8 eV"}}, "failed": {"a barrier's change between two metals on one substrate": "an error of 0.44 eV, against a bar of 0.40 and 0.38 for predicting no change", "work of separation": "an error in a change of 1.04 J/m², against a bar of 0.45 and 0.54 for predicting no change"}}, "known_limit": "Against measurements of liquid metals on crystals with a gap, this method's works of separation did worse than predicting no change. They are those of ideal, clean faces, and can be many times the measured ones, above all on diamond, SiC and nitrides.", "warnings": ["HfZrO₄ is a small ordered cell, which stands for a crystal whose mixed atoms are usually disordered. Its gap and band edges may differ from a random one's by a few tenths of an eV.", "Nothing tests how far the two crystals would react in time, or whether this interface could be grown. Other faces, endings or oxygen contents can give very different values."], "caution": "Some of these results are doubtful; see the notes after them.", "substrate": {"formula": "HfZrO4", "space_group": "P-1", "lattice_lengths_A": [5.118, 5.194, 5.295], "face": "(001)", "cells_in_the_ending": 1, "outer_planes_before_relaxing": "O, ZrO at 0.8 Å, HfO at 1.6 Å, O₂ at 2.5 Å (the cut goes through a plane of O₂, and leaves it partly filled, with O)", "on_the_relaxed_bare_face": "each element's outermost atom lies at a depth of 0.0 Å for O, 0.9 Å for Zr and 1.2 Å for Hf", "hse06_gap_eV": 5.37, "r2scan_rvv10_gap_without_spin_orbit_coupling_eV": 4.29, "spin_orbit_coupling_included": true, "bare_ionisation_energy_eV": 8.29, "bare_electron_affinity_eV": 2.93}, "film": {"formula": "Ra", "space_group": "Im-3m", "lattice_lengths_A": [5.197, 5.197, 5.197], "face": "(100)", "cells_in_the_ending": 1, "outer_planes_before_relaxing": "Ra, Ra at 2.6 Å", "note": "The lattice lengths are the unstrained crystal's, and the bare levels the strained film's.", "bare_work_function_eV": 2.37}, "fit": "1 cell of Ra(100) on 1 of HfZrO₄(001), with [010] along [100], in 26.6 Å² and 53 atoms; the film is strained by −0.1% and −1.5% in the plane and +2.1% along its normal", "values": {"electron_barrier_eV": 0.58, "hole_barrier_eV": 4.78, "work_of_separation_J_per_m2": 0.92, "shortest_distance_across_A": 2.65, "interface_dipole_eV": -1.14}, "standard_errors": {"electron_barrier_eV": 0.06, "hole_barrier_eV": 0.06, "interface_dipole_eV": 0.1}, "definitions": {"electron_barrier_eV": "The substrate's conduction edge less the Fermi level.", "hole_barrier_eV": "The Fermi level less the substrate's valence edge.", "work_of_separation_J_per_m2": "The energy to part the interface into two relaxed slabs, with the film still strained.", "shortest_distance_across_A": "The shortest distance between an atom of the substrate and one of the film.", "interface_dipole_eV": "How far joining raises the film's levels against the substrate's, from where a common vacuum level puts them.", "standard_errors": "Rough allowances for tied endings, a field in a slab, charge in r²SCAN's bands or a semimetal's gap on the k-mesh. They aren't statistical, and leave out the method's own error."}, "search": ["the learned potential PET-MAD, with D3's dispersion, relaxed 32 placings of 2 pairs of endings, and has a work of separation of 1.10 J/m² for this one", "HfZrO₄ ends, before relaxing and in one cell of its face, in O, ZrO at 0.8 Å, HfO at 1.6 Å, O₂ at 2.5 Å (the cut goes through a plane of O₂, and leaves it partly filled, with O)", "HfZrO₄'s indices are on its ordered cell's axes, and its (001) is the (001) face of its parent baddeleyite"], "other_endings": ["in the same DFT with HfZrO₄ ending in O, HfO at 0.8 Å, ZrO at 1.5 Å, O₂ at 2.5 Å (the cut goes through a plane of O₂, and leaves it partly filled, with O), which ranks 0.05 J/m² behind: electron barrier 0.71 eV, hole barrier 4.66 eV, dipole −1.33 eV and work of separation 0.92 J/m², with a bare ionisation energy of 8.36 eV for HfZrO₄ and Ra–O nearest across (its joined cell's furthest atom, of O, moved 0.32 Å)", "another pair of endings ties with the first, in this ranking or in the potential's alone, so its values could have come first"], "bonding": "shortest distance across 2.65 Å (Ra–O, the film's atom first); contacts within 1.17 times their covalent radii and 0.7 Å of both atoms' shortest: Ra–O 7.5 per nm² at 2.65–2.72 Å", "structure": {"cell_A": [[5.118, 0.0, 0.0], [0.012, 5.194, 0.0], [0.0, 0.0, 48.0]], "symbols": "O O Zr Hf O O O O Hf Zr O O O O Zr Hf O O O O Hf Zr O O O O Zr Hf O O O O Hf Zr O O O O Zr Hf O O O O Hf Zr O O Ra Ra Ra Ra Ra", "substrate_atoms": 48, "positions_from_the_learned_potential_A": [[2.81, 3.72, 7.29], [5.11, 1.07, 7.63], [1.57, 5.01, 8.18], [3.94, 2.48, 8.46], [0.36, 3.68, 8.95], [2.36, 1.36, 9.35], [2.75, 4.0, 9.86], [4.69, 1.72, 10.39], [1.27, 2.86, 10.77], [3.51, 0.26, 11.15], [0.07, 4.31, 11.51], [1.92, 1.36, 12.11], [2.39, 3.86, 12.42], [4.22, 0.89, 13.11], [0.84, 5.0, 13.38], [3.05, 2.41, 13.81], [4.78, 3.48, 14.09], [1.48, 1.3, 14.79], [1.98, 3.94, 15.01], [3.81, 1.76, 15.71], [0.41, 2.83, 15.99], [2.62, 0.24, 16.41], [4.36, 4.34, 16.69], [1.04, 1.37, 17.4], [1.56, 3.86, 17.62], [3.35, 0.88, 18.33], [5.09, 4.99, 18.6], [2.19, 2.4, 19.03], [3.91, 3.47, 19.31], [0.62, 1.28, 20.01], [1.12, 3.93, 20.23], [2.94, 1.75, 20.93], [4.67, 2.82, 21.21], [1.76, 0.23, 21.64], [3.5, 4.33, 21.91], [0.2, 1.35, 22.64], [0.69, 3.86, 22.93], [2.52, 0.9, 23.56], [4.21, 4.97, 23.84], [1.32, 2.37, 24.24], [3.03, 3.49, 24.64], [4.93, 1.24, 25.2], [0.26, 3.85, 25.64], [2.19, 1.6, 26.15], [3.79, 2.75, 26.51], [1.0, 0.19, 26.8], [2.68, 4.22, 27.4], [4.79, 1.43, 27.78], [3.51, 5.16, 40.71], [0.94, 2.56, 37.77], [3.51, 5.14, 35.08], [0.94, 2.54, 32.56], [3.56, 0.06, 29.77]], "relaxed_positions_A": [[2.81, 3.72, 7.29], [5.11, 1.07, 7.63], [1.57, 5.01, 8.18], [3.94, 2.48, 8.46], [0.36, 3.68, 8.95], [2.36, 1.36, 9.35], [2.75, 4.0, 9.86], [4.69, 1.72, 10.39], [1.27, 2.86, 10.77], [3.51, 0.26, 11.15], [0.07, 4.31, 11.51], [1.92, 1.36, 12.11], [2.39, 3.86, 12.42], [4.22, 0.89, 13.11], [0.84, 5.0, 13.38], [3.05, 2.41, 13.81], [4.78, 3.48, 14.09], [1.48, 1.3, 14.79], [1.98, 3.94, 15.01], [3.81, 1.76, 15.71], [0.41, 2.83, 15.99], [2.62, 0.24, 16.41], [4.36, 4.34, 16.69], [1.04, 1.37, 17.4], [1.56, 3.86, 17.62], [3.35, 0.88, 18.33], [5.09, 4.99, 18.6], [2.19, 2.4, 19.03], [3.91, 3.47, 19.31], [0.62, 1.28, 20.01], [1.12, 3.93, 20.23], [2.94, 1.75, 20.93], [4.67, 2.82, 21.21], [1.76, 0.23, 21.64], [3.5, 4.33, 21.91], [0.2, 1.35, 22.6], [0.69, 3.85, 22.89], [2.5, 0.88, 23.54], [4.22, 4.96, 23.85], [1.32, 2.36, 24.26], [3.04, 3.47, 24.57], [4.91, 1.24, 25.17], [0.26, 3.87, 25.6], [2.14, 1.66, 26.17], [3.78, 2.75, 26.49], [0.98, 0.17, 26.82], [2.73, 4.26, 27.34], [4.72, 1.48, 27.74], [3.59, 5.25, 40.77], [1.01, 2.64, 37.83], [3.58, 5.23, 35.14], [1.03, 2.64, 32.6], [3.63, 0.07, 29.7]], "largest_force_eV_per_A": 0.068}, "notes_on_the_results": {"warnings": ["HfZrO₄'s bare levels, and so the dipole, are those of its partly filled plane, and may be far from a real surface's. So may the line-up, where the crystals hardly bond."]}, "run_times": ["structure search with the learned potential PET-MAD and D3 (53 atoms): 161 s on 16 vCPUs (AMD EPYC).", "r²SCAN+rVV10 potentials and edges of a bulk crystal in our DFT code (12 atoms): 6 s on 16 vCPUs (AMD EPYC).", "HSE06 band edges of a bulk crystal in our DFT code (12 atoms): 9 s on 16 vCPUs (AMD EPYC).", "r²SCAN+rVV10 relaxation of a slab in our DFT code, 3 runs (5 to 53 atoms): 100 to 798 s each on 16 vCPUs (Intel Xeon).", "r²SCAN+rVV10 single point of a slab in our DFT code, 3 runs (5 to 53 atoms): 30 to 419 s each on 16 vCPUs (Intel Xeon).", "r²SCAN+rVV10 relaxation of a slab in our DFT code, 2 runs (48 atoms): 125 to 257 s each on 16 vCPUs (Intel Xeon).", "r²SCAN+rVV10 single point of a slab in our DFT code, 2 runs (48 atoms): 34 to 75 s each on 16 vCPUs (AMD EPYC, Intel Xeon)."]}